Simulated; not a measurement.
{"series": "Adsorption of AlMe3 on GaN(10-10)", "what_changes": "how the surface is ended", "about": "These values are gathered from the members' own records, and the series may have further members that aren't given here. A pair of members is compared in the methods that have both. The methods disagree on it if two put it in opposite orders, each by more than any stated margin, and it's otherwise too close to tell if one is within that margin. Signs are counted likewise. A percentage is null where the mean size is within the margin. Agreement between methods doesn't show that they're right.", "quantities": [{"quantity": "adsorption energy, in eV", "methods_and_checks": ["Plane-wave PAW DFT, with one adsorbate in a periodic slab's cell. A learned potential proposed the poses, r²SCAN+rVV10 relaxed the best, and the other functionals took its lowest structure, which they relaxed again on metals and left as it was elsewhere, so another form may be lower in them. Each value is for the lowest structure found in which the adsorbate stays whole, counted from the clean slab and the free adsorbate, and is negative for binding. A member that reacted in every start, or in effect in its lowest structure, is missing. Reactions weren't searched for and no barrier was calculated, so a member with no remark on a lower product may be only metastable too. Members can also differ in their cell, as each one's coverage shows, and unlike surfaces in their slab's thickness and in how fully they're ended."], "members": [{"member": "bare GaN(10-10)", "note": "1.0 per nm²; Al bonded to the surface's N at 1.89 Å, with 1 Al–C bond much stretched; counted from the monomer, though its vapour can be largely dimers; the search also met a lower product of a reaction, at -3.42 eV in r²SCAN+rVV10; its class is unchecked against measurements; its own record has a doubt", "rev-vdW-DF2": -2.15, "RPBE-D3": -2.1, "HSE06-D3": -2.6, "ωB97M-V": -2.5}, {"member": "GaN(10-10), with one F on each top Ga and one H on each top N", "note": "1.0 per nm²; Al bonded to the surface's F at 1.96 Å; counted from the monomer, though its vapour can be largely dimers; the search also met a lower product of a reaction, at -2.74 eV in r²SCAN+rVV10; its class is unchecked against measurements", "r²SCAN+rVV10": -1.14, "rev-vdW-DF2": -0.89, "RPBE-D3": -0.86, "HSE06-D3": -1.14, "ωB97M-V": -1.14}, {"member": "GaN(10-10), with one NH₂ on each top Ga and one H on each top N", "note": "1.0 per nm²; Al bonded to the surface's N at 2.02 Å; counted from the monomer, though its vapour can be largely dimers; its class is unchecked against measurements", "r²SCAN+rVV10": -1.58, "rev-vdW-DF2": -1.32, "RPBE-D3": -1.39, "HSE06-D3": -1.63, "ωB97M-V": -1.57}, {"member": "GaN(10-10), with one OH on each top Ga and one H on each top N", "note": "1.0 per nm²; Al bonded to the surface's O at 1.89 Å; counted from the monomer, though its vapour can be largely dimers; its class is unchecked against measurements", "r²SCAN+rVV10": -1.55, "rev-vdW-DF2": -1.29, "RPBE-D3": -1.22, "HSE06-D3": -1.56, "ωB97M-V": -1.51}]}]}